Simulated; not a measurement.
{"formula": "Ra2LuTaO6", "space_group": "Fm-3m", "property": "band gap", "method": {"name": "HSE06, without phonons or spin–orbit coupling, but for the values that name the coupling", "program": "dft"}, "notes": ["The change that spin–orbit coupling makes to the gap is from HSE06 made self-consistent with it.", "The remaining notes are on the crystal's structure and ground state.", "Nearly all the compounds of Ra from which the hull is built are copies of like elements' compounds, so a missing competing phase is likelier than usual."], "values": {"band_gap_eV": 5.12, "gap_type": "direct", "valence_top_at": "Γ", "conduction_bottom_at": "Γ", "least_direct_gap_eV": 5.12, "band_gap_with_spin_orbit_eV": 4.96, "least_direct_gap_with_spin_orbit_eV": 4.96}, "structure": {"cell": {"a": 8.469}, "sites": [["Ra", "8c", 0.25, 0.25, 0.25], ["Lu", "4a", 0, 0, 0], ["Ta", "4b", 0.5, 0.5, 0.5], ["O", "24e", 0.263, 0, 0]], "relaxed_in": "r²SCAN", "starting_structure": "a guess, made by putting other elements into another crystal's structure, with its cell estimated from like compounds, by learned potentials and a fit to DFT's volumes"}, "ground_state": {"method": "r²SCAN", "program": "dft", "energy_above_hull_meV_per_atom": 0, "band_gap_eV": 4.03, "band_gap_with_spin_orbit_eV": 3.84, "magnetic_order": "none"}, "notes_on_the_results": {"on_the_method": {"known_error": "In our tests on 35 oxides of early transition metals to which it gave over 4 eV, HSE06's gap was always wider than the measured one, mostly an edge of absorption, by 1.0 eV on average."}}, "run_times": {"this_property": ["HSE06 single point with band energies (10 atoms, 4×4×4 k-mesh, bands at 3 k-points): 10 s on 16 vCPUs (AMD EPYC).", "HSE06 single point (10 atoms, 3×3×3 k-mesh): 5 s on 16 vCPUs (Intel Xeon).", "HSE06+SOC single point (10 atoms, 3×3×3 k-mesh): 2.1 min on 16 vCPUs (Intel Xeon).", "Together these used 38 vCPU-minutes."]}}